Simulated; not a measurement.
{"formula": "Y3NiIn5", "space_group": "P-62m", "property": "Bader charges", "method": {"name": "r²SCAN, with Bader's analysis of the density", "program": "our DFT code", "known_error": "In our tests on over 100 crystals, our DFT code's and VASP's mean charges of an element differed by 0.01 e in the median, and by about 0.3 e at most, in perchlorates, where our DFT code's match a calculation with all the electrons."}, "notes": ["Sites are numbered by element in the order of the structure's list, and are given only where an element's atoms differ by 0.05 e or more.", "A Bader charge is not an oxidation state: in a salt it's usually smaller, and in an alloy it also counts how the atoms share the space.", "Our own script averages the atoms' charges, and gives any maximum of the density on a bond between two like atoms of a non-metal or metalloid to those atoms.", "Electrons between the atoms, as in an electride, count as an atom's unless the density has a maximum there."], "values": {"mean_charges_e": {"Y": 1.57, "Ni": -0.95, "In": -0.75}, "charges_of_unlike_sites_e": {"In1": -1.29, "In2": -0.39}, "mean_basin_volumes_Å3": {"Y": 17.5, "Ni": 19.4, "In": 27.9}}, "structure": {"cell": {"a": 7.444, "c": 4.401}, "sites": [["Y", "3f", 0.3914, 0, 0], ["Ni", "1a", 0, 0, 0], ["In", "2d", "1/3", "2/3", 0.5], ["In", "3g", 0.7644, 0, 0.5]], "relaxed_in": "r²SCAN", "starting_structure": "a guess, made by putting other elements into another crystal's structure, and relaxing or resizing it with learned potentials"}, "ground_state": {"method": "r²SCAN", "program": "our DFT code", "energy_above_hull_meV_per_atom": 0, "magnetic_order": "none"}, "run_times": {"this_property": ["Our DFT code, r²SCAN single point with Bader charges (9 atoms, 539 k-points): 36 s on 4 vCPUs (AMD EPYC)."]}}